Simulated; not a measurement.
{"property": "energy of a planar fault in a random alloy", "host": "W", "host_structure": "bcc", "alloy": "W(1−x)Ta(x) at x = 0.75", "fault": "midpoint of the slip by 1/2[1 -1 1] on (1 1 0)", "series": ["The midpoint of the slip by 1/2[1 -1 1] on (1 1 0) in bcc W(1−x)Ta(x)"], "definition": "The energy is the excess over the same cell before it slips, for each unit of area. The midpoint lies at or near the top of the slip's barrier. It's the mean over six planes, each slipped in turn, with no atoms changing places, and so with no segregation. The alloy is taken as random, in the host's structure, and needn't be stable so.", "method": "r²SCAN in our DFT code, with plane waves and PAW, in a leaning periodic cell of 72 atoms with no vacuum, and one fault in its 14 Å. The cell is a special quasirandom one of our own making, with as many guests in each plane, annealed so that their pairs, and the changes in those on slipping, are near a random alloy's. Its volume and atoms were relaxed. After each slip the atoms and the cell's height relaxed again, with each atomic plane's centre held sideways. The plane waves faded out smoothly about a cutoff of 330 eV, with Gaussian smearing of 0.2 eV, and energies are taken to zero width. It was relaxed on 3×3×2 k-points, and its energy is on 6×5×4. Our DFT code's search for lower electronic states ran on each final structure, on the coarser mesh, and included magnetic ones. PBEsol and RPBE repeated every slip as single points on r²SCAN's structures, at 330 and 330 eV. The structures were scaled by 0.995 for PBEsol and 1.009 for RPBE, which brings the pure host to that functional's own volume. As one of a random few per cent, r²SCAN's single points were repeated in VASP 6.6.1, at 520 eV and from our DFT code's moments, on the coarser mesh and with our DFT code's change to the finer one added. There is no spin–orbit coupling, and no vibration or temperature. r²SCAN took 3 such cells, from different seeds, and the energy is their mean. The other methods took the first alone, and add r²SCAN's change from that to the mean. The details below are the first's.", "known_errors": "The energy of slip hasn't been checked against measurements. Denser k-meshes moved three metallic alloys' energies by about 2 mJ/m² or less, which is up to a third of a small one. Six pure metals in this short cell were within 3 mJ/m² of their own records, which is 16% for Ag. Dilute cells from different seeds can be alike, and then understate the error. ", "fault_energy_mJ_per_m2": {"r2SCAN": 1021, "PBEsol": 1025, "RPBE": 921, "r2SCAN in VASP": 1026}, "agreement": "The methods agree on the sign. They span 105, or 11% of their mean size.", "by_cell_r2SCAN_mJ_per_m2": [1025, 1020, 1019], "by_slip_mJ_per_m2": {"r2SCAN": [1021, 1023, 1029, 1038, 1023, 1017], "PBEsol": [1025, 1028, 1031, 1037, 1027, 1023], "RPBE": [920, 923, 927, 935, 924, 918], "r2SCAN in VASP": [1025, 1027, 1033, 1043, 1027, 1021]}, "standard_deviation_of_single_slips_r2SCAN_mJ_per_m2": 7.6, "at_the_fault_r2SCAN": {"on_the_coarser_mesh_mJ_per_m2": 1007, "expansion_along_the_normal_ang": 0.17, "bonds_across_a_plane": {"Ta–Ta": {"count": 13.5, "mean_ang": 2.85}, "Ta–W": {"count": 9.0, "mean_ang": 2.834}, "W–W": {"count": 1.5, "mean_ang": 2.845}}}, "before_the_slip_r2SCAN": {"a_ang": 3.265, "a_over_the_host's": 1.0304, "bonds_in_the_cell": {"Ta–Ta": {"count": 161.0, "mean_ang": 2.847}, "Ta–W": {"count": 110.0, "mean_ang": 2.808}, "W–W": {"count": 17.0, "mean_ang": 2.786}}, "mean_bader_charges_e": {"Ta": 0.23, "W": -0.69}, "cell_ang": [[7.541, -5.332, 0.0], [1.885, 10.664, 0.0], [0.0, 0.0, 13.853]], "atoms_ang": ["Ta 0.965 1.277 1.122", "Ta 7.553 -1.354 1.120", "W 3.747 1.352 1.187", "W 2.830 3.966 1.153", "Ta 6.562 1.350 1.181", "Ta 5.623 4.038 1.142", "Ta 1.899 6.632 1.111", "Ta 8.511 4.010 1.167", "Ta 4.726 6.730 1.189", "W 1.873 -1.336 1.163", "Ta 5.672 -3.976 1.122", "Ta 4.658 -1.317 1.179", "Ta 0.052 0.047 3.515", "Ta 6.561 -2.659 3.448", "W 2.840 -0.002 3.439", "Ta 1.872 2.654 3.464", "Ta 5.619 -0.025 3.500", "Ta 4.735 2.637 3.470", "Ta 0.898 5.364 3.470", "W 7.543 2.676 3.457", "Ta 3.738 5.303 3.419", "Ta 2.818 8.015 3.437", "Ta 6.608 5.346 3.466", "W 3.766 -2.628 3.498", "W 0.980 1.337 5.781", "Ta 7.526 -1.368 5.822", "W 3.741 1.297 5.755", "Ta 2.855 3.965 5.765", "Ta 6.589 1.374 5.765", "Ta 5.641 4.029 5.767", "Ta 1.887 6.623 5.794", "Ta 8.454 3.961 5.778", "Ta 4.712 6.673 5.731", "Ta 1.898 -1.285 5.754", "Ta 5.701 -3.959 5.809", "W 4.696 -1.314 5.751", "Ta 0.007 0.031 8.070", "W 6.592 -2.695 8.124", "Ta 2.848 0.022 8.084", "Ta 1.847 2.692 8.097", "Ta 5.695 -0.065 8.058", "Ta 4.745 2.631 8.039", "W 0.933 5.367 8.079", "W 7.563 2.647 8.105", "Ta 3.722 5.313 8.104", "Ta 2.818 8.016 8.062", "Ta 6.599 5.298 8.092", "Ta 3.814 -2.645 8.026", "Ta 0.918 1.292 10.432", "Ta 7.570 -1.340 10.368", "Ta 3.750 1.362 10.402", "W 2.838 3.998 10.401", "Ta 6.588 1.340 10.366", "Ta 5.635 3.988 10.397", "Ta 1.906 6.661 10.398", "W 8.475 4.017 10.377", "Ta 4.787 6.674 10.375", "Ta 1.850 -1.358 10.412", "W 5.685 -4.003 10.376", "Ta 4.700 -1.352 10.393", "W -0.008 -0.019 12.676", "W 6.598 -2.706 12.668", "Ta 2.801 0.007 12.759", "Ta 1.873 2.715 12.691", "Ta 5.672 -0.051 12.698", "Ta 4.727 2.630 12.735", "Ta 0.917 5.350 12.690", "Ta 7.585 2.670 12.670", "Ta 3.748 5.342 12.702", "W 2.837 8.033 12.720", "Ta 6.637 5.337 12.675", "Ta 3.775 -2.670 12.699"]}, "run_times": ["r²SCAN relaxation of the perfect crystal, in our DFT code (1 atoms): 11 s on 8 vCPUs (AMD EPYC).", "r²SCAN relaxation and single point of the perfect alloy, in our DFT code, 3 runs (72 atoms): 1,333 to 2,046 s each on 16 vCPUs (AMD EPYC, Intel Xeon).", "r²SCAN relaxation and single point of the alloy, slipped on one plane, in our DFT code, 18 runs (72 atoms): 886 to 3,442 s each on 16 vCPUs (AMD EPYC, Intel Xeon).", "PBEsol search for the perfect crystal's volume, in our DFT code (1 atoms): 5 s on 8 vCPUs (AMD EPYC).", "PBEsol single points on r²SCAN's structures, in our DFT code, 7 runs (72 atoms): 385 to 1,184 s each on 16 vCPUs (AMD EPYC, AMD EPYC 9755, Intel Xeon).", "RPBE search for the perfect crystal's volume, in our DFT code (1 atoms): 5 s on 8 vCPUs (AMD EPYC).", "RPBE single points on r²SCAN's structures, in our DFT code, 7 runs (72 atoms): 368 to 756 s each on 16 vCPUs (AMD EPYC, Intel Xeon)."]}